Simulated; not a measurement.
{"material": "P6₃/mmc LaSeF(10-10) on I-42d CuAlTe₂(001)", "family": "junctions of semiconductors and insulators", "design": {"substrate": "CuAlTe2", "film": "LaSeF", "fit": 1}, "method": "One abrupt interface between two stoichiometric slabs in vacuum, at 0 K, with the film strained to the substrate. Indices are on the axes of each space group's standard setting. Each crystal was relaxed beforehand in r²SCAN+rVV10 in VASP. The learned potential PET-MAD ranked its faces and endings, and with D3 chose the arrangement, and but for magnetic metals and some other magnets set the film's thinning and inner displacements and each slab's far face, which DFT holds as they are. r²SCAN+rVV10 in our DFT code (PAW, 480 eV, dipole correction) relaxed up to 6 Å on each side of the interface, and the same atoms of each slab alone, for up to three pairs of endings. The values are those of the pair with the highest work of separation less the cost of its two cuts, which is the potential's less what the bare slabs gain in DFT. Band edges are those of the unstrained bulk crystals in HSE06, plus any spin–orbit shift from r²SCAN in VASP, lined up by the atoms' potentials in each slab's middle, and followed to the interface along any field there.", "check_against_measurements": {"summary": "The valence offsets were compared with published measurements on 103 pairs, whatever face was measured, and the conduction offsets on 40, many of them derived from measured gaps. They were 0.91 and 0.93 eV off (root mean square). Half of the valence offsets were within 0.38 eV, but 19 missed by over 1 eV, and the worst by 3.9 eV. Sorted afterwards, those with a face that is said to be made neutral by a partly filled plane, or with a warning of a field, did no better than predicting no change, and those with a gap of over 6 eV were about 1.2 eV off. The work and the dipole are unchecked. About a fifth of the library was added after this comparison: most of its magnets, ordered alloys and semimetals, every crystal of over 24 atoms, and those with Pr, Nd or a noble gas.", "properties": {"valence offset": {"bar": "missed, with a mean error in a change of 0.92 eV, against a bar of 0.35 and 1.76 for predicting no change", "least_change_taken_as_resolved": "0.95 eV"}, "conduction offset": {"bar": "missed, with a mean error in a change of 0.70 eV, against a bar of 0.35 and 1.42 for predicting no change", "least_change_taken_as_resolved": "0.95 eV"}}}, "known_limit": "Our DFT code often warns that a k-mesh, which is shifted off Γ, lacks the crystal's symmetry. For 107 bulk crystals with that warning, the HSE06 gaps were within 0.1 eV of VASP's. Its effect on the slabs is untested.", "warnings": ["Nothing tests how far the two crystals would react in time, or whether this interface could be grown. Other faces, endings or oxygen contents can give very different values."], "caution": "Some of these results are doubtful; see the notes after them.", "substrate": {"formula": "CuAlTe2", "space_group": "I-42d", "lattice_lengths_A": [6.017, 6.017, 11.96], "face": "(001)", "cells_in_the_ending": 1, "outer_planes_before_relaxing": "Te, CuAl at 1.5 Å, Te₂ at 3.0 Å (the cut goes through a plane of Te₂, and leaves it partly filled, with Te)", "on_the_relaxed_bare_face": "each element's outermost atom lies at a depth of 0.0 Å for Te, 2.0 Å for Cu and 2.1 Å for Al", "hse06_gap_eV": 2.11, "r2scan_rvv10_gap_without_spin_orbit_coupling_eV": 1.69, "spin_orbit_coupling_included": true, "bare_ionisation_energy_eV": 5.92, "bare_electron_affinity_eV": 3.81}, "film": {"formula": "LaSeF", "space_group": "P6_3/mmc", "lattice_lengths_A": [4.205, 4.205, 8.193], "face": "(10-10)", "cells_in_the_ending": 1, "outer_planes_before_relaxing": "F, La at 1.2 Å, Se₂ at 2.4 Å", "on_the_relaxed_bare_face": "each element's outermost atom lies at a depth of 0.0 Å for F, 1.2 Å for La and 2.3 Å for Se", "note": "The lattice lengths are the unstrained crystal's, and the bare levels the strained film's.", "hse06_gap_eV": 2.45, "r2scan_rvv10_gap_without_spin_orbit_coupling_eV": 2.08, "spin_orbit_coupling_included": true, "bare_ionisation_energy_eV": 5.51, "bare_electron_affinity_eV": 3.07}, "fit": "2 cells of LaSeF(10-10) on 2 of CuAlTe₂(001), with [0001] along [110], in 72.4 Å² and 116 atoms; the film is strained by +3.9% and +1.2% in the plane and −1.3% along its normal", "values": {"valence_offset_eV": 0.42, "conduction_offset_eV": 0.76, "work_of_separation_J_per_m2": 0.31, "shortest_distance_across_A": 3.2, "interface_dipole_eV": 0.01, "alignment": "staggered (type II), with the lower conduction edge in CuAlTe₂ and the higher valence edge in LaSeF"}, "standard_errors": {}, "definitions": {"valence_offset_eV": "The film's valence edge less the substrate's.", "conduction_offset_eV": "The film's conduction edge less the substrate's.", "work_of_separation_J_per_m2": "The energy to part the interface into two relaxed slabs, with the film still strained.", "shortest_distance_across_A": "The shortest distance between an atom of the substrate and one of the film.", "interface_dipole_eV": "How far joining raises the film's levels against the substrate's, from where a common vacuum level puts them."}, "search": ["the learned potential PET-MAD, with D3's dispersion, relaxed 32 placings, and has a work of separation of 0.32 J/m² for this one", "CuAlTe₂ ends, before relaxing and in one cell of its face, in Te, CuAl at 1.5 Å, Te₂ at 3.0 Å (the cut goes through a plane of Te₂, and leaves it partly filled, with Te)", "LaSeF ends, before relaxing and in one cell of its face, in F, La at 1.2 Å, Se₂ at 2.4 Å"], "other_endings": [], "bonding": "shortest distance across 3.20 Å (F–Cu, the film's atom first); contacts within 1.17 times their covalent radii and 0.7 Å of both atoms' shortest: La–Te 2.8 per nm² at 3.37–3.38 Å", "structure": {"cell_A": [[6.017, 6.017, 0.0], [-6.017, 6.017, 0.0], [0.0, 0.0, 56.0]], "symbols": "Te Cu Al Te Te Cu Al Te Te Cu Al Te Te Cu Al Te Te Cu Al Te Te Cu Al Te Te Cu Al Te Te Cu Al Te Te Cu Al Te Te Cu Al Te Te Cu Al Te Te Cu Al Te Te Cu Al Te Te Cu Al Te F La Se Se La F La F Se Se La F La F Se Se La F La F Se Se La F La F Se Se La F F La Se Se La F La F Se Se La F La F Se Se La F La F Se Se La F La F Se Se La F", "substrate_atoms": 56, "positions_from_the_learned_potential_A": [[4.41, 4.87, 7.3], [3.63, 3.64, 9.3], [5.47, 5.57, 9.39], [1.52, 4.51, 10.62], [-1.6, 7.62, 10.66], [-3.02, 6.02, 12.12], [0.03, 3.0, 12.17], [4.51, 4.57, 13.65], [-4.51, 7.47, 13.65], [0.0, 0.0, 15.14], [-3.01, 9.03, 15.14], [-1.45, 7.52, 16.64], [1.45, 4.51, 16.64], [0.0, 3.01, 18.13], [-3.01, 6.02, 18.13], [1.5, 1.56, 19.63], [-1.5, 10.48, 19.63], [3.01, 3.01, 21.12], [0.0, 0.0, 21.12], [1.56, 4.51, 22.62], [-1.56, 7.52, 22.62], [-3.01, 6.02, 24.12], [-0.01, 2.99, 24.05], [-1.42, 10.6, 25.7], [1.47, 1.48, 25.56], [-5.38, 5.4, 26.96], [2.49, 3.5, 26.85], [1.32, 4.16, 28.94], [-1.6, 4.87, 7.3], [-2.39, 3.64, 9.3], [-0.54, 5.57, 9.39], [-4.5, 4.51, 10.62], [-1.6, 1.6, 10.66], [2.99, 6.02, 12.12], [0.03, 9.02, 12.17], [-1.5, 4.57, 13.65], [1.5, 7.47, 13.65], [0.0, 6.02, 15.14], [-3.01, 3.01, 15.14], [-1.45, 1.5, 16.64], [1.45, 10.53, 16.64], [0.0, 9.03, 18.13], [3.01, 6.02, 18.13], [1.5, 7.58, 19.63], [-1.5, 4.46, 19.63], [-3.01, 3.01, 21.12], [0.0, 6.02, 21.12], [-4.46, 4.51, 22.62], [4.46, 7.52, 22.62], [3.01, 6.01, 24.19], [-0.01, 9.0, 24.12], [-1.35, 4.66, 25.53], [1.57, 7.57, 25.71], [0.68, 5.48, 26.93], [-3.37, 3.67, 26.83], [-3.78, 5.08, 28.84], [-1.12, 4.56, 48.7], [-2.63, 6.06, 47.53], [0.38, 6.08, 46.36], [-2.64, 3.06, 46.36], [0.38, 9.08, 45.19], [-2.64, 6.07, 45.19], [-4.14, 7.58, 44.01], [-1.12, 10.58, 43.98], [-1.12, 7.58, 42.79], [-4.15, 4.55, 42.79], [1.88, 7.58, 41.57], [-1.13, 4.56, 41.6], [-2.64, 6.07, 40.42], [0.38, 9.08, 40.39], [0.37, 6.07, 39.2], [-2.64, 3.06, 39.2], [0.38, 9.08, 37.98], [-2.64, 6.07, 38.01], [-4.14, 7.57, 36.82], [-1.13, 10.58, 36.79], [-1.15, 7.57, 35.63], [-4.13, 4.58, 35.63], [1.89, 7.58, 34.37], [-1.13, 4.56, 34.44], [-2.61, 6.09, 33.2], [0.39, 9.08, 33.21], [-2.64, 9.04, 32.1], [-5.64, 6.09, 32.08], [0.42, 9.12, 30.83], [-1.15, 10.58, 29.71], [-4.13, 7.57, 48.7], [0.38, 3.06, 47.53], [-2.63, 9.09, 46.36], [-5.65, 6.07, 46.36], [3.39, 6.07, 45.19], [0.37, 3.06, 45.19], [-1.13, 4.57, 44.01], [1.88, 7.58, 43.98], [1.89, 4.57, 42.79], [-1.14, 1.54, 42.79], [-1.13, 10.58, 41.57], [-4.14, 7.57, 41.6], [0.37, 3.06, 40.42], [3.38, 6.07, 40.39], [-2.64, 9.08, 39.2], [-5.65, 6.07, 39.2], [3.38, 6.07, 37.98], [0.37, 3.06, 38.01], [-1.13, 4.57, 36.82], [1.88, 7.57, 36.79], [1.86, 4.55, 35.63], [-1.13, 1.56, 35.63], [-1.13, 10.58, 34.37], [-4.15, 7.57, 34.45], [0.37, 3.05, 33.19], [3.37, 6.05, 33.21], [0.35, 6.06, 32.07], [-2.61, 3.06, 32.09], [3.35, 6.04, 30.84], [1.89, 7.6, 29.7]], "relaxed_positions_A": [[4.41, 4.87, 7.3], [3.63, 3.64, 9.3], [5.47, 5.57, 9.39], [1.52, 4.51, 10.62], [-1.6, 7.62, 10.66], [-3.02, 6.02, 12.12], [0.03, 3.0, 12.17], [4.51, 4.57, 13.65], [-4.51, 7.47, 13.65], [0.0, 0.0, 15.14], [-3.01, 9.03, 15.14], [-1.45, 7.52, 16.64], [1.45, 4.51, 16.64], [0.0, 3.01, 18.13], [-3.01, 6.02, 18.13], [1.5, 1.56, 19.63], [-1.5, 10.48, 19.63], [3.01, 3.01, 21.12], [0.0, 0.0, 21.12], [1.56, 4.51, 22.62], [-1.56, 7.52, 22.62], [-3.0, 6.02, 24.1], [0.01, 2.97, 24.08], [-1.43, 10.59, 25.71], [1.49, 1.43, 25.58], [-5.41, 5.4, 27.03], [2.51, 3.45, 26.92], [1.3, 4.13, 28.97], [-1.6, 4.87, 7.3], [-2.39, 3.64, 9.3], [-0.54, 5.57, 9.39], [-4.5, 4.51, 10.62], [-1.6, 1.6, 10.66], [2.99, 6.02, 12.12], [0.03, 9.02, 12.17], [-1.5, 4.57, 13.65], [1.5, 7.47, 13.65], [0.0, 6.02, 15.14], [-3.01, 3.01, 15.14], [-1.45, 1.5, 16.64], [1.45, 10.53, 16.64], [0.0, 9.03, 18.13], [3.01, 6.02, 18.13], [1.5, 7.58, 19.63], [-1.5, 4.46, 19.63], [-3.01, 3.01, 21.12], [0.0, 6.02, 21.12], [-4.46, 4.51, 22.62], [4.46, 7.52, 22.62], [3.03, 6.02, 24.18], [0.01, 8.99, 24.15], [-1.41, 4.61, 25.53], [1.55, 7.51, 25.74], [0.61, 5.42, 26.94], [-3.38, 3.6, 26.93], [-3.74, 5.12, 28.86], [-1.12, 4.58, 48.64], [-2.63, 6.09, 47.46], [0.37, 6.11, 46.3], [-2.65, 3.08, 46.29], [0.38, 9.1, 45.13], [-2.64, 6.09, 45.13], [-4.15, 7.6, 43.95], [-1.13, 10.61, 43.91], [-1.12, 7.6, 42.73], [-4.15, 4.57, 42.73], [1.88, 7.6, 41.51], [-1.14, 4.59, 41.54], [-2.64, 6.09, 40.36], [0.37, 9.1, 40.32], [0.37, 6.09, 39.14], [-2.64, 3.08, 39.14], [0.37, 9.1, 37.92], [-2.64, 6.09, 37.95], [-4.14, 7.6, 36.76], [-1.13, 10.6, 36.73], [-1.14, 7.59, 35.54], [-4.13, 4.6, 35.55], [1.87, 7.6, 34.32], [-1.13, 4.59, 34.36], [-2.63, 6.1, 33.17], [0.39, 9.12, 33.14], [-2.64, 9.07, 31.96], [-5.65, 6.12, 31.97], [0.39, 9.13, 30.8], [-1.16, 10.62, 29.58], [-4.13, 7.59, 48.64], [0.38, 3.08, 47.46], [-2.63, 9.11, 46.3], [-5.65, 6.09, 46.29], [3.39, 6.09, 45.13], [0.37, 3.09, 45.13], [-1.14, 4.59, 43.95], [1.88, 7.6, 43.91], [1.88, 4.59, 42.73], [-1.14, 1.57, 42.73], [-1.13, 10.61, 41.51], [-4.15, 7.59, 41.54], [0.37, 3.08, 40.36], [3.38, 6.09, 40.32], [-2.64, 9.1, 39.14], [-5.65, 6.09, 39.14], [3.38, 6.09, 37.92], [0.37, 3.08, 37.95], [-1.14, 4.59, 36.76], [1.88, 7.59, 36.73], [1.86, 4.58, 35.54], [-1.13, 1.58, 35.54], [-1.14, 10.6, 34.32], [-4.14, 7.6, 34.36], [0.36, 3.07, 33.16], [3.36, 6.07, 33.14], [0.34, 6.1, 31.96], [-2.61, 3.09, 31.97], [3.36, 6.08, 30.79], [1.9, 7.62, 29.56]], "largest_force_eV_per_A": 0.046}, "notes_on_the_results": {"warnings": ["CuAlTe₂'s bare levels, and so the dipole, are those of its partly filled plane, and may be far from a real surface's. So may the line-up, where the crystals hardly bond."]}, "run_times": ["structure search with the learned potential PET-MAD and D3 (116 atoms): 188 s on 16 vCPUs (AMD EPYC).", "r²SCAN+rVV10 potentials and edges of a bulk crystal in our DFT code, 2 runs (6 to 8 atoms): 6 to 8 s each on 16 vCPUs (AMD EPYC).", "HSE06 band edges of a bulk crystal in our DFT code, 2 runs (6 to 8 atoms): 10 to 17 s each on 16 vCPUs (AMD EPYC).", "r²SCAN+rVV10 relaxation of a slab in our DFT code, 3 runs (56 to 116 atoms): 27 to 1,258 s each on 16 vCPUs (AMD EPYC).", "r²SCAN+rVV10 single point of a slab in our DFT code, 3 runs (56 to 116 atoms): 39 to 431 s each on 16 vCPUs (AMD EPYC)."]}